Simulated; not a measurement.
{"material": "I-42m Cu₂HgGeS₄(001) on P4/nmm NdOBr(001)", "family": "junctions of semiconductors and insulators", "design": {"substrate": "NdOBr", "film": "Cu2HgGeS4", "fit": 1}, "method": "One abrupt interface between two stoichiometric slabs in vacuum, at 0 K, with the film strained to the substrate. Indices are on the axes of each space group's standard setting. Each crystal was relaxed beforehand in r²SCAN+rVV10 in VASP. The learned potential PET-MAD ranked its faces and endings, and with D3 chose the arrangement, and but for magnetic metals and some other magnets set the film's thinning and inner displacements and each slab's far face, which DFT holds as they are. r²SCAN+rVV10 in our DFT code (PAW, 480 eV, dipole correction) relaxed up to 6 Å on each side of the interface, and the same atoms of each slab alone, for up to three pairs of endings. The values are those of the pair with the highest work of separation less the cost of its two cuts, which is the potential's less what the bare slabs gain in DFT. Band edges are those of the unstrained bulk crystals in HSE06, plus any spin–orbit shift from r²SCAN in VASP, lined up by the atoms' potentials in each slab's middle, and followed to the interface along any field there.", "check_against_measurements": {"summary": "The valence offsets were compared with published measurements on 103 pairs, whatever face was measured, and the conduction offsets on 40, many of them derived from measured gaps. They were 0.91 and 0.93 eV off (root mean square). Half of the valence offsets were within 0.38 eV, but 19 missed by over 1 eV, and the worst by 3.9 eV. Sorted afterwards, those with a face that is said to be made neutral by a partly filled plane, or with a warning of a field, did no better than predicting no change, and those with a gap of over 6 eV were about 1.2 eV off. The work and the dipole are unchecked. About a fifth of the library was added after this comparison: most of its magnets, ordered alloys and semimetals, every crystal of over 24 atoms, and those with Pr, Nd or a noble gas.", "properties": {"valence offset": {"bar": "missed, with a mean error in a change of 0.92 eV, against a bar of 0.35 and 1.76 for predicting no change", "least_change_taken_as_resolved": "0.95 eV"}, "conduction offset": {"bar": "missed, with a mean error in a change of 0.70 eV, against a bar of 0.35 and 1.42 for predicting no change", "least_change_taken_as_resolved": "0.95 eV"}}}, "warnings": ["Spin–orbit coupling may close or invert Cu₂HgGeS₄'s gap, which these edges don't allow for, so they may be out by a few tenths of an eV.", "The 4f electrons of Nd are held in the core, as for a trivalent atom, by pslibrary's PAW files with an added f projector that was set by agreement with VASP.", "In real NdOBr, 4f levels can lie inside this gap, which may then be narrower by half an eV or more, and neither code has them.", "Nothing tests how far the two crystals would react in time, or whether this interface could be grown. Other faces, endings or oxygen contents can give very different values."], "caution": "Some of these results are doubtful; see the notes after them.", "substrate": {"formula": "NdOBr", "space_group": "P4/nmm", "lattice_lengths_A": [4.047, 4.047, 7.501], "face": "(001)", "cells_in_the_ending": 1, "outer_planes_before_relaxing": "Br, Nd at 1.5 Å, O₂ at 2.7 Å", "on_the_relaxed_bare_face": "each element's outermost atom lies at a depth of 0.0 Å for Br, 1.6 Å for Nd and 2.8 Å for O", "hse06_gap_eV": 5.5, "r2scan_rvv10_gap_without_spin_orbit_coupling_eV": 4.92, "spin_orbit_coupling_included": true, "bare_ionisation_energy_eV": 7.71, "bare_electron_affinity_eV": 2.22}, "film": {"formula": "Cu2HgGeS4", "space_group": "I-42m", "lattice_lengths_A": [5.491, 5.491, 10.44], "face": "(001)", "cells_in_the_ending": 1, "outer_planes_before_relaxing": "Cu, S₂ at 1.2 Å, HgGe at 2.6 Å (the cut goes through a plane of Cu₂, and leaves it partly filled, with Cu)", "on_the_relaxed_bare_face": "each element's outermost atom lies at a depth of 0.0 Å for Cu, 0.1 Å for S, 1.4 Å for Hg and 1.5 Å for Ge", "note": "The lattice lengths are the unstrained crystal's, and the bare levels the strained film's.", "hse06_gap_eV": 1.08, "r2scan_rvv10_gap_without_spin_orbit_coupling_eV": 0.31, "spin_orbit_coupling_included": true, "bare_ionisation_energy_eV": 5.52, "bare_electron_affinity_eV": 4.44}, "fit": "1 cell of Cu₂HgGeS₄(001) on 2 of NdOBr(001), with [100] along [110], in 32.8 Å² and 76 atoms; the film is strained by +4.2% and +4.2% in the plane and −5.9% along its normal", "values": {"valence_offset_eV": 2.33, "conduction_offset_eV": -2.08, "work_of_separation_J_per_m2": 0.37, "shortest_distance_across_A": 2.95, "interface_dipole_eV": 0.14, "alignment": "straddling (type I), with the lower conduction edge in Cu₂HgGeS₄ and the higher valence edge in Cu₂HgGeS₄"}, "standard_errors": {}, "definitions": {"valence_offset_eV": "The film's valence edge less the substrate's.", "conduction_offset_eV": "The film's conduction edge less the substrate's.", "work_of_separation_J_per_m2": "The energy to part the interface into two relaxed slabs, with the film still strained.", "shortest_distance_across_A": "The shortest distance between an atom of the substrate and one of the film.", "interface_dipole_eV": "How far joining raises the film's levels against the substrate's, from where a common vacuum level puts them."}, "search": ["the learned potential PET-MAD, with D3's dispersion, relaxed 32 placings, and has a work of separation of 0.42 J/m² for this one", "NdOBr ends, before relaxing and in one cell of its face, in Br, Nd at 1.5 Å, O₂ at 2.7 Å", "Cu₂HgGeS₄ ends, before relaxing and in one cell of its face, in Cu, S₂ at 1.2 Å, HgGe at 2.6 Å (the cut goes through a plane of Cu₂, and leaves it partly filled, with Cu)", "the potential has no spin, and was given La in place of Nd"], "other_endings": [], "bonding": "shortest distance across 2.95 Å (Cu–Br, the film's atom first); contacts within 1.17 times their covalent radii and 0.7 Å of both atoms' shortest: none", "structure": {"cell_A": [[4.047, 4.047, 0.0], [-4.047, 4.047, 0.0], [0.0, 0.0, 60.48]], "symbols": "Br Nd O O Nd Br Br Nd O O Nd Br Br Nd O O Nd Br Br Nd O O Nd Br Br Nd O O Nd Br Br Nd O O Nd Br Cu S S Hg Ge S S Cu Cu S S Hg Ge S S Cu Cu S S Hg Ge S S Cu Cu S S Hg Ge S S Cu Cu S S Hg Ge S S Cu", "substrate_atoms": 36, "positions_from_the_learned_potential_A": [[-2.02, 4.05, 7.43], [0.0, 2.02, 9.06], [-4.04, 4.05, 10.3], [-2.02, 6.07, 10.29], [-2.02, 4.05, 11.54], [0.0, 2.02, 13.07], [-2.02, 4.05, 15.18], [0.0, 2.02, 16.7], [0.0, 0.0, 17.88], [-2.02, 6.07, 17.88], [-2.02, 4.05, 19.06], [0.0, 2.02, 20.57], [-2.02, 4.05, 22.68], [-0.0, 2.02, 24.21], [-4.04, 4.05, 25.46], [-2.02, 6.07, 25.46], [-2.02, 4.04, 26.69], [-0.01, 2.08, 28.25], [2.02, 4.05, 7.43], [0.0, 6.07, 9.06], [0.0, 4.05, 10.3], [-2.02, 2.02, 10.29], [2.02, 4.05, 11.54], [-0.0, 6.07, 13.07], [2.02, 4.05, 15.18], [-0.0, 6.07, 16.7], [0.0, 4.05, 17.88], [2.02, 6.07, 17.88], [2.02, 4.05, 19.06], [-0.0, 6.07, 20.57], [2.02, 4.05, 22.68], [0.0, 6.07, 24.21], [0.0, 4.04, 25.45], [-2.02, 2.02, 25.45], [2.03, 4.04, 26.69], [0.01, 6.0, 28.26], [2.02, 6.05, 53.05], [-0.09, 6.31, 52.97], [0.09, 1.75, 52.98], [0.01, 4.03, 51.72], [-0.0, 8.08, 51.57], [2.22, 4.03, 50.23], [-2.22, 4.04, 50.24], [-2.03, 6.05, 49.14], [2.02, 6.06, 49.15], [-0.0, 2.22, 48.04], [0.0, 5.85, 48.05], [0.0, 8.08, 46.69], [0.0, 4.03, 46.69], [-1.81, 4.04, 45.34], [1.82, 4.03, 45.34], [2.02, 6.06, 44.24], [-2.02, 6.06, 44.24], [-0.0, 6.26, 43.13], [0.0, 1.8, 43.13], [0.0, 4.03, 41.78], [0.0, 8.08, 41.78], [2.24, 4.04, 40.43], [-2.23, 4.03, 40.43], [-2.03, 6.06, 39.32], [2.02, 6.06, 39.33], [-0.0, 2.22, 38.22], [0.0, 5.85, 38.22], [0.0, 8.08, 36.87], [0.0, 4.03, 36.87], [-1.81, 4.04, 35.52], [1.82, 4.03, 35.52], [2.02, 6.06, 34.42], [-2.02, 6.06, 34.41], [0.01, 6.27, 33.33], [0.0, 1.81, 33.33], [0.0, 4.03, 31.92], [0.0, 8.08, 31.98], [2.24, 3.94, 30.63], [-2.24, 4.15, 30.63], [2.02, 6.07, 30.31]], "relaxed_positions_A": [[-2.02, 4.05, 7.43], [0.0, 2.02, 9.06], [-4.04, 4.05, 10.3], [-2.02, 6.07, 10.29], [-2.02, 4.05, 11.54], [0.0, 2.02, 13.07], [-2.02, 4.05, 15.18], [0.0, 2.02, 16.7], [0.0, 0.0, 17.88], [-2.02, 6.07, 17.88], [-2.02, 4.05, 19.06], [0.0, 2.02, 20.57], [-2.02, 4.05, 22.68], [0.0, 2.02, 24.21], [-4.05, 4.05, 25.4], [-2.02, 6.07, 25.4], [-2.02, 4.04, 26.57], [-0.0, 2.09, 28.13], [2.02, 4.05, 7.43], [0.0, 6.07, 9.06], [0.0, 4.05, 10.3], [-2.02, 2.02, 10.29], [2.02, 4.05, 11.54], [0.0, 6.07, 13.07], [2.02, 4.05, 15.18], [0.0, 6.07, 16.7], [0.0, 4.05, 17.88], [2.02, 6.07, 17.88], [2.02, 4.05, 19.06], [0.0, 6.07, 20.57], [2.02, 4.05, 22.68], [-0.0, 6.07, 24.21], [0.0, 4.05, 25.38], [-2.02, 2.02, 25.39], [2.02, 4.05, 26.57], [0.01, 6.0, 28.13], [2.02, 6.05, 53.03], [-0.09, 6.31, 52.95], [0.09, 1.75, 52.96], [0.01, 4.03, 51.7], [-0.0, 8.08, 51.55], [2.22, 4.04, 50.21], [-2.22, 4.04, 50.22], [-2.03, 6.06, 49.12], [2.02, 6.07, 49.13], [-0.0, 2.22, 48.02], [0.0, 5.85, 48.03], [0.0, 8.08, 46.67], [0.0, 4.04, 46.68], [-1.81, 4.04, 45.32], [1.82, 4.04, 45.32], [2.02, 6.06, 44.22], [-2.02, 6.06, 44.22], [-0.0, 6.27, 43.11], [0.0, 1.8, 43.12], [0.0, 4.03, 41.76], [0.0, 8.08, 41.76], [2.24, 4.04, 40.41], [-2.23, 4.04, 40.41], [-2.03, 6.06, 39.31], [2.02, 6.06, 39.31], [-0.0, 2.22, 38.2], [0.0, 5.85, 38.21], [0.0, 8.08, 36.85], [0.0, 4.04, 36.85], [-1.81, 4.04, 35.5], [1.82, 4.04, 35.5], [2.02, 6.06, 34.39], [-2.02, 6.06, 34.4], [-0.0, 6.27, 33.3], [0.0, 1.8, 33.3], [0.0, 4.04, 31.89], [0.0, 8.09, 31.94], [2.24, 3.94, 30.58], [-2.24, 4.14, 30.58], [2.03, 6.07, 30.29]], "largest_force_eV_per_A": 0.029}, "notes_on_the_results": {"known_limit": "Our DFT code often warns that a k-mesh, which is shifted off Γ, lacks the crystal's symmetry. For 107 bulk crystals with that warning, the HSE06 gaps were within 0.1 eV of VASP's. Its effect on the slabs is untested. ", "warnings": ["Cu₂HgGeS₄'s bare levels, and so the dipole, are those of its partly filled plane, and may be far from a real surface's. So may the line-up, where the crystals hardly bond."]}, "run_times": ["structure search with the learned potential PET-MAD and D3 (76 atoms): 99 s on 16 vCPUs (Intel Xeon).", "r²SCAN+rVV10 potentials and edges of a bulk crystal in our DFT code, 2 runs (6 to 8 atoms): 6 to 9 s each on 16 vCPUs (AMD EPYC).", "HSE06 band edges of a bulk crystal in our DFT code (6 atoms): 27 s on 16 vCPUs (AMD EPYC).", "HSE06 band edges of a bulk crystal in our DFT code (8 atoms): 14 s on 16 vCPUs (AMD EPYC).", "r²SCAN+rVV10 relaxation of a slab in our DFT code, 3 runs (36 to 76 atoms): 38 to 281 s each on 16 vCPUs (AMD EPYC, Intel Xeon).", "r²SCAN+rVV10 single point of a slab in our DFT code, 3 runs (36 to 76 atoms): 23 to 141 s each on 16 vCPUs (AMD EPYC, Intel Xeon)."]}